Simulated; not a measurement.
{"material": "amorphous Si₆₆Ta₃₄ oxide", "family": "silicate, aluminate and oxynitride glasses", "design": {"Al": 0, "Mg": 0, "Sr": 0, "La": 0, "Y": 0, "Sc": 0, "Ta": 34, "Ti": 0, "nitrogen": 0}, "nominal_atomic_percent": {"Si": 20.82, "Ta": 10.73, "O": 68.45}, "method": "One small cell of this glass, which a learned potential quenched from the melt. r²SCAN in the DFT code relaxed the atoms without spin, in a cell whose volume the potential had set, and HSE06 was run on the result. A gap lies between a cell's highest filled and lowest empty levels at Γ, so tail and defect states count. The formation energy is from the elements' crystals and O₂ and N₂ molecules, with no correction. The quench is many orders of magnitude faster than any real melt's, and the glass has no hydrogen or pores, so a deposited film may be denser or lighter. This composition may crystallise or unmix when it is really melted.", "check_against_measurements": "None of these values has been checked against measurements.", "atoms_in_the_cell": {"O": 52, "Si": 16, "Ta": 8}, "shows_crystalline_order": false, "formation_energy_ev_per_atom": -2.933, "r2scan_gap_ev": 4.401, "hse06_gap_ev": 5.539, "relaxation": {"converged": true, "steps": 9, "energy_change_ev": -0.207, "largest_force_left_ev_per_angstrom": 0.05}, "structure_from_the_learned_potential": {"cubic_cell_side_angstrom": 10.604, "positions_angstrom": {"O": [[4.888, 7.191, 6.647], [5.4, 9.892, 4.51], [4.49, 1.21, 9.362], [0.69, 0.265, 7.496], [1.966, 0.938, 9.997], [5.518, 2.565, 0.796], [0.045, 4.814, 5.2], [4.385, 2.724, 2.932], [0.666, 2.663, 3.687], [10.438, 6.349, 1.78], [2.587, 2.139, 7.756], [9.527, 8.719, 2.528], [0.877, 9.061, 9.672], [2.336, 0.656, 5.514], [0.616, 9.583, 4.36], [2.798, 8.634, 5.616], [3.258, 3.341, 10.155], [6.968, 1.203, 5.408], [8.903, 0.291, 3.894], [6.958, 0.831, 10.208], [7.35, 0.153, 7.728], [4.748, 5.159, 1.874], [6.576, 4.938, 6.907], [9.986, 2.705, 1.444], [9.146, 10.218, 9.64], [7.385, 6.281, 8.977], [9.215, 4.394, 7.696], [8.89, 2.849, 4.695], [0.299, 0.409, 2.192], [2.106, 2.288, 1.668], [4.702, 9.78, 7.113], [1.617, 6.608, 10.387], [10.195, 2.063, 9.525], [2.91, 8.101, 8.136], [3.039, 9.89, 3.338], [7.058, 2.027, 2.938], [7.825, 6.646, 2.461], [1.321, 5.838, 7.531], [0.488, 2.484, 6.217], [7.14, 8.514, 6.057], [8.572, 6.418, 5.872], [4.946, 8.227, 2.545], [8.731, 7.602, 0.236], [6.012, 6.214, 4.25], [2.086, 4.95, 1.743], [6.907, 8.866, 9.429], [5.198, 0.277, 2.113], [10.134, 7.463, 7.85], [6.219, 3.082, 8.866], [0.235, 4.517, 10.444], [8.332, 3.846, 10.22], [6.125, 7.001, 0.451]], "Si": [[5.823, 1.916, 9.914], [10.453, 3.226, 4.938], [3.042, 1.944, 9.313], [10.123, 10.038, 3.239], [5.591, 1.846, 2.299], [1.563, 1.414, 6.718], [0.635, 2.011, 2.224], [3.842, 8.406, 6.856], [7.304, 7.464, 10.082], [2.182, 9.843, 4.716], [7.974, 1.598, 4.221], [9.139, 7.326, 1.791], [9.815, 3.263, 10.53], [0.912, 5.597, 0.834], [7.603, 10.31, 9.243], [4.64, 9.722, 3.112]], "Ta": [[0.307, 0.242, 9.321], [6.324, 10.171, 6.196], [5.866, 6.593, 2.303], [1.263, 7.422, 8.737], [3.46, 3.66, 1.454], [6.627, 6.591, 5.941], [10.124, 5.774, 6.795], [7.512, 4.455, 8.541]]}}, "structure_relaxed_by_dft": {"cubic_cell_side_angstrom": 10.604, "positions_angstrom": {"O": [[4.84, 7.191, 6.483], [5.36, 9.76, 4.557], [4.544, 1.248, 9.318], [0.723, 0.323, 7.509], [2.029, 0.927, 9.94], [5.444, 2.532, 0.851], [0.057, 4.802, 5.14], [4.318, 2.699, 2.959], [0.68, 2.554, 3.722], [10.43, 6.288, 1.834], [2.634, 2.182, 7.733], [9.593, 8.721, 2.468], [0.84, 9.034, 9.578], [2.332, 0.699, 5.507], [0.599, 9.667, 4.329], [2.699, 8.665, 5.625], [3.285, 3.344, 10.155], [7.021, 1.065, 5.367], [8.924, 0.336, 3.735], [6.996, 0.905, 10.275], [7.154, 0.226, 7.793], [4.813, 5.123, 1.841], [6.534, 4.946, 6.943], [9.942, 2.742, 1.522], [9.135, 10.242, 9.49], [7.42, 6.377, 8.947], [9.161, 4.428, 7.67], [8.891, 2.819, 4.714], [0.339, 0.406, 2.083], [2.066, 2.359, 1.624], [4.635, 9.744, 7.118], [1.551, 6.658, 10.42], [10.225, 2.042, 9.63], [2.923, 7.94, 8.082], [3.033, 9.918, 3.344], [7.011, 2.073, 2.978], [7.831, 6.716, 2.485], [1.178, 5.617, 7.767], [0.487, 2.531, 6.25], [7.141, 8.483, 6.176], [8.518, 6.357, 5.868], [4.905, 8.185, 2.549], [8.784, 7.571, 0.231], [6.049, 6.142, 4.229], [2.158, 4.997, 1.75], [6.889, 8.926, 9.531], [5.219, 0.25, 2.193], [10.3, 7.531, 7.554], [6.214, 3.198, 8.99], [0.301, 4.478, 10.508], [8.4, 3.922, 10.207], [6.177, 6.99, 0.478]], "Si": [[5.834, 1.964, 9.954], [10.454, 3.203, 4.928], [3.082, 1.955, 9.284], [10.153, 10.06, 3.154], [5.548, 1.829, 2.36], [1.591, 1.471, 6.717], [0.617, 2.013, 2.211], [3.801, 8.378, 6.796], [7.337, 7.509, 10.114], [2.159, 9.891, 4.71], [7.979, 1.578, 4.196], [9.17, 7.31, 1.795], [9.836, 3.269, 10.586], [0.937, 5.602, 0.866], [7.57, 10.371, 9.267], [4.624, 9.678, 3.146]], "Ta": [[0.346, 0.222, 9.319], [6.294, 10.104, 6.231], [5.875, 6.582, 2.314], [1.265, 7.357, 8.69], [3.478, 3.649, 1.448], [6.608, 6.549, 5.93], [10.141, 5.745, 6.734], [7.501, 4.539, 8.581]]}}, "run_times": ["a learned potential's quench at 7 K/ps in LAMMPS, 4 melts to a run, 4 runs (396 to 403 atoms): 4,685 to 5,192 s each on 4 vCPUs (AMD EPYC).", "a learned potential's quench of 6 small cells in LAMMPS (79 atoms): 220 s on 4 vCPUs (AMD EPYC).", "r²SCAN relaxation, 6 runs (76 to 83 atoms): 37 to 61 s each on 16 vCPUs (AMD EPYC, Intel Xeon).", "r²SCAN single point, 6 runs (76 to 83 atoms): 6 to 22 s each on 16 vCPUs (AMD EPYC, Intel Xeon).", "HSE06 single point, 6 runs (76 to 83 atoms): 14 to 31 s each on 16 vCPUs (AMD EPYC, Intel Xeon)."]}